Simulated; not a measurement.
{"formula": "Hf3Cu6Ga5", "space_group": "Immm", "property": "Bader charges", "method": {"name": "r²SCAN, with Bader's analysis of the density", "program": "our DFT code", "known_error": "In our tests on over 100 crystals, our DFT code's and VASP's mean charges of an element differed by 0.01 e in the median, and by about 0.3 e at most, in perchlorates, where our DFT code's match a calculation with all the electrons."}, "notes": ["Sites are numbered by element in the order of the structure's list, and are given only where an element's atoms differ by 0.05 e or more.", "A Bader charge is not an oxidation state: in a salt it's usually smaller, and in an alloy it also counts how the atoms share the space.", "Our own script averages the atoms' charges, and gives any maximum of the density on a bond between two like atoms of a non-metal or metalloid to those atoms.", "Electrons between the atoms, as in an electride, count as an atom's unless the density has a maximum there.", "The values leave out spin–orbit coupling."], "values": {"mean_charges_e": {"Hf": 1.6, "Cu": -0.49, "Ga": -0.38}, "charges_of_unlike_sites_e": {"Cu1": -0.36, "Cu2": -0.55, "Ga1": -0.01, "Ga2": -0.47}, "mean_basin_volumes_Å3": {"Hf": 14.7, "Cu": 13.9, "Ga": 15.8}}, "structure": {"cell": {"a": 4.048, "b": 8.746, "c": 11.663}, "sites": [["Hf", "2a", 0, 0, 0], ["Hf", "4i", 0, 0, 0.2969], ["Cu", "4h", 0, 0.1743, 0.5], ["Cu", "8l", 0, 0.28, 0.135], ["Ga", "2d", 0.5, 0, 0.5], ["Ga", "8l", 0, 0.3583, 0.3424]], "relaxed_in": "r²SCAN", "starting_structure": "a guess, made by putting other elements into another crystal's structure, and relaxing or resizing it with learned potentials"}, "ground_state": {"method": "r²SCAN", "program": "our DFT code", "energy_above_hull_meV_per_atom": 13, "magnetic_order": "none"}, "run_times": {"this_property": ["Our DFT code, r²SCAN single point with Bader charges (14 atoms, 432 k-points): 38 s on 16 vCPUs (Intel Xeon)."]}}